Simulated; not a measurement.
{"material": "amorphous Si₄₄Ta₂₉Mg₂₇ oxide", "family": "silicate, aluminate and oxynitride glasses", "design": {"Al": 0, "Mg": 27, "Sr": 0, "La": 0, "Y": 0, "Sc": 0, "Ta": 29, "Ti": 0, "nitrogen": 0}, "nominal_atomic_percent": {"Si": 15.3, "Ta": 10.09, "Mg": 9.39, "O": 65.22}, "method": "One small cell of this glass, which a learned potential quenched from the melt. r²SCAN in the DFT code relaxed the atoms without spin, in a cell whose volume the potential had set, and HSE06 was run on the result. A gap lies between a cell's highest filled and lowest empty levels at Γ, so tail and defect states count. The formation energy is from the elements' crystals and O₂ and N₂ molecules, with no correction. The quench is many orders of magnitude faster than any real melt's, and the glass has no hydrogen or pores, so a deposited film may be denser or lighter. This composition may crystallise or unmix when it is really melted.", "check_against_measurements": "None of these values has been checked against measurements.", "atoms_in_the_cell": {"Mg": 8, "O": 52, "Si": 12, "Ta": 8}, "shows_crystalline_order": false, "formation_energy_ev_per_atom": -2.946, "r2scan_gap_ev": 3.979, "hse06_gap_ev": 5.129, "relaxation": {"converged": true, "steps": 10, "energy_change_ev": -0.292, "largest_force_left_ev_per_angstrom": 0.012}, "structure_from_the_learned_potential": {"cubic_cell_side_angstrom": 10.386, "positions_angstrom": {"Mg": [[4.049, 1.656, 5.47], [3.528, 2.004, 2.742], [8.898, 0.866, 9.925], [0.622, 7.541, 5.753], [9.879, 5.735, 2.854], [0.218, 2.902, 2.172], [9.36, 5.908, 0.029], [4.356, 0.014, 0.629]], "O": [[6.434, 4.606, 2.638], [9.869, 6.657, 8.672], [0.462, 6.346, 1.218], [5.067, 3.353, 8.849], [0.58, 0.28, 5.773], [2.104, 2.485, 1.56], [2.478, 0.437, 10.215], [7.806, 1.479, 5.188], [9.168, 9.646, 3.898], [4.85, 2.894, 4.024], [7.129, 1.657, 9.11], [0.62, 8.786, 2.094], [4.556, 7.477, 6.805], [9.057, 4.834, 5.327], [2.797, 5.486, 8.446], [2.072, 2.966, 9.362], [4.859, 8.033, 3.515], [2.047, 8.109, 10.355], [6.504, 10.184, 3.523], [8.5, 7.771, 2.099], [7.544, 3.617, 7.105], [0.558, 4.351, 3.648], [10.142, 1.602, 3.609], [2.367, 1.659, 4.35], [3.152, 2.055, 7.108], [4.49, 9.942, 5.197], [9.612, 8.679, 6.824], [0.049, 1.813, 0.282], [6.386, 4.869, 5.168], [1.083, 5.575, 6.088], [5.111, 1.781, 0.598], [4.055, 0.073, 2.595], [7.663, 7.049, 9.957], [3.791, 4.585, 6.375], [6.933, 3.707, 0.242], [0.48, 2.908, 5.824], [7.9, 2.44, 2.425], [4.255, 5.481, 3.687], [2.68, 7.202, 4.91], [6.908, 8.904, 7.348], [0.696, 10.227, 8.375], [5.668, 0.953, 6.875], [2.762, 7.143, 2.258], [4.052, 9.595, 8.466], [1.956, 7.997, 7.418], [10.122, 7.254, 4.049], [8.262, 0.027, 1.408], [8.53, 9.313, 9.442], [7.656, 6.306, 7.003], [5.79, 9.051, 0.566], [8.978, 0.855, 7.541], [8.94, 4.62, 1.545]], "Si": [[6.009, 2.564, 9.934], [0.851, 1.618, 4.847], [10.131, 10.211, 7.059], [7.652, 4.943, 6.142], [0.271, 4.421, 5.249], [5.445, 4.4, 3.922], [1.478, 7.559, 1.401], [3.63, 6.958, 3.598], [1.676, 1.869, 0.114], [4.969, 9.648, 3.624], [9.709, 8.424, 3.035], [7.516, 3.853, 1.734]], "Ta": [[5.172, 9.291, 6.952], [7.364, 1.754, 7.029], [8.149, 0.788, 3.387], [7.571, 8.733, 0.643], [3.367, 3.574, 8.083], [3.024, 6.285, 6.732], [2.208, 9.22, 8.878], [8.421, 7.648, 8.163]]}}, "structure_relaxed_by_dft": {"cubic_cell_side_angstrom": 10.386, "positions_angstrom": {"Mg": [[4.038, 1.742, 5.527], [3.475, 2.007, 2.814], [8.928, 0.836, 9.879], [0.662, 7.562, 5.745], [9.908, 5.736, 2.837], [0.187, 2.909, 2.195], [9.362, 5.858, 0.017], [4.395, 0.039, 0.646]], "O": [[6.402, 4.581, 2.586], [9.844, 6.577, 8.625], [0.468, 6.333, 1.174], [5.108, 3.369, 8.834], [0.554, 0.265, 5.787], [2.046, 2.429, 1.638], [2.463, 0.42, 10.241], [7.826, 1.431, 5.194], [9.152, 9.617, 3.876], [4.815, 2.939, 4.044], [7.155, 1.648, 9.088], [0.599, 8.791, 2.033], [4.544, 7.477, 6.798], [9.063, 4.864, 5.351], [2.703, 5.502, 8.397], [2.19, 2.989, 9.512], [4.856, 8.068, 3.494], [2.057, 8.076, 10.311], [6.497, 10.217, 3.479], [8.517, 7.73, 2.103], [7.498, 3.587, 7.044], [0.543, 4.34, 3.652], [10.128, 1.594, 3.624], [2.356, 1.646, 4.419], [3.089, 2.166, 7.131], [4.502, 9.97, 5.192], [9.613, 8.653, 6.864], [0.041, 1.838, 0.243], [6.4, 4.91, 5.111], [1.123, 5.554, 6.066], [5.149, 1.783, 0.567], [4.04, 0.106, 2.595], [7.68, 7.022, 9.957], [3.884, 4.616, 6.39], [6.994, 3.696, 0.203], [0.453, 2.907, 5.834], [7.881, 2.423, 2.425], [4.255, 5.521, 3.662], [2.678, 7.225, 4.897], [6.847, 8.917, 7.349], [0.703, 10.241, 8.396], [5.64, 1.019, 6.853], [2.745, 7.173, 2.248], [4.064, 9.625, 8.479], [1.963, 8.052, 7.414], [10.193, 7.256, 4.025], [8.304, 0.006, 1.412], [8.55, 9.273, 9.448], [7.606, 6.278, 7.035], [5.83, 9.07, 0.615], [8.974, 0.831, 7.568], [8.947, 4.596, 1.562]], "Si": [[6.044, 2.559, 9.913], [0.829, 1.609, 4.874], [10.121, 10.185, 7.084], [7.639, 4.942, 6.126], [0.268, 4.413, 5.244], [5.433, 4.429, 3.894], [1.468, 7.564, 1.362], [3.621, 7.003, 3.59], [1.669, 1.85, 0.178], [4.961, 9.683, 3.618], [9.722, 8.409, 3.013], [7.519, 3.832, 1.717]], "Ta": [[5.132, 9.264, 6.933], [7.349, 1.721, 7.018], [8.168, 0.78, 3.382], [7.597, 8.733, 0.665], [3.368, 3.6, 8.181], [3.032, 6.212, 6.688], [2.217, 9.227, 8.87], [8.412, 7.586, 8.203]]}}, "run_times": ["a learned potential's quench at 7 K/ps in LAMMPS, 4 melts to a run, 4 runs (397 to 399 atoms): 3,534 to 4,648 s each on 4 vCPUs (AMD EPYC).", "a learned potential's quench of 6 small cells in LAMMPS (80 atoms): 268 s on 4 vCPUs (AMD EPYC).", "r²SCAN relaxation, 6 runs (78 to 80 atoms): 56 to 125 s each on 16 vCPUs (Intel Xeon).", "r²SCAN single point, 6 runs (78 to 80 atoms): 6 to 19 s each on 16 vCPUs (AMD EPYC, Intel Xeon).", "HSE06 single point, 6 runs (78 to 80 atoms): 11 to 40 s each on 16 vCPUs (AMD EPYC, Intel Xeon)."]}